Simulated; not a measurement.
{"material": "amorphous Si₇₇Y₁₃Mg₅Ta₅ oxynitride with 17% N", "family": "silicate, aluminate and oxynitride glasses", "design": {"Al": 0, "Mg": 5, "Sr": 0, "La": 0, "Y": 13, "Sc": 0, "Ta": 5, "Ti": 0, "nitrogen": 17}, "nominal_atomic_percent": {"Si": 27.89, "Y": 4.71, "Mg": 1.81, "Ta": 1.81, "O": 52.93, "N": 10.84}, "method": "One small cell of this glass, which a learned potential quenched from the melt. r²SCAN in the DFT code relaxed the atoms without spin, in a cell whose volume the potential had set, and HSE06 was run on the result. A gap lies between a cell's highest filled and lowest empty levels at Γ, so tail and defect states count. The formation energy is from the elements' crystals and O₂ and N₂ molecules, with no correction. The quench is many orders of magnitude faster than any real melt's, and the glass has no hydrogen or pores, so a deposited film may be denser or lighter. This composition may crystallise, unmix or lose nitrogen when it is really melted.", "check_against_measurements": "None of these values has been checked against measurements.", "atoms_in_the_cell": {"Mg": 1, "N": 9, "O": 43, "Si": 23, "Ta": 2, "Y": 3}, "shows_crystalline_order": false, "formation_energy_ev_per_atom": -2.597, "r2scan_gap_ev": 3.002, "hse06_gap_ev": 4.037, "relaxation": {"converged": true, "steps": 16, "energy_change_ev": -0.247, "largest_force_left_ev_per_angstrom": 0.06}, "structure_from_the_learned_potential": {"cubic_cell_side_angstrom": 10.373, "positions_angstrom": {"Mg": [[9.91, 10.013, 4.866]], "N": [[0.435, 0.072, 0.72], [3.851, 5.885, 0.098], [4.247, 10.168, 3.599], [3.457, 6.923, 7.724], [4.516, 8.311, 1.562], [2.219, 2.634, 7.098], [4.714, 5.668, 2.429], [0.151, 5.941, 3.724], [6.42, 4.842, 10.215]], "O": [[5.374, 0.476, 0.886], [6.21, 6.789, 8.22], [0.3, 8.478, 2.704], [9.517, 8.133, 5.171], [7.459, 3.497, 5.569], [4.089, 1.389, 8.48], [4.91, 8.831, 9.32], [1.644, 0.018, 8.531], [1.729, 3.916, 4.818], [0.046, 8.423, 9.277], [6.749, 9.28, 2.716], [4.989, 3.177, 1.083], [8.773, 8.606, 0.897], [7.733, 10.249, 4.865], [5.302, 8.616, 6.672], [9.17, 0.129, 2.843], [10.22, 2.843, 3.88], [1.681, 4.968, 8.818], [3.821, 0.734, 5.969], [9.749, 1.035, 6.315], [8.501, 6.586, 9.453], [7.627, 4.594, 7.935], [3.03, 1.887, 2.41], [9.588, 0.706, 8.892], [3.848, 4.093, 8.632], [5.653, 5.151, 5.067], [2.065, 2.327, 9.789], [1.544, 0.638, 4.767], [7.462, 1.761, 7.91], [2.271, 6.909, 2.205], [1.101, 4.127, 2.033], [5.496, 7.6, 4.082], [5.15, 2.794, 4.064], [0.0, 6.58, 0.923], [5.095, 2.96, 6.657], [1.132, 6.698, 6.199], [3.389, 6.331, 4.903], [8.863, 5.844, 5.959], [8.142, 9.549, 7.403], [2.68, 8.747, 5.55], [3.127, 10.275, 0.162], [9.887, 3.584, 6.666], [6.875, 1.514, 2.786]], "Si": [[8.465, 4.351, 6.531], [5.856, 3.549, 5.281], [10.151, 6.665, 5.275], [3.715, 6.797, 1.528], [3.055, 10.2, 4.869], [4.78, 6.103, 4.093], [2.751, 0.856, 9.323], [9.504, 7.51, 10.279], [2.693, 7.196, 6.105], [0.717, 4.29, 3.575], [3.794, 1.973, 6.918], [7.56, 0.184, 3.312], [0.298, 10.044, 9.455], [7.17, 5.763, 9.057], [4.571, 9.531, 0.372], [5.2, 8.875, 3.044], [2.276, 3.472, 8.584], [0.673, 6.907, 2.376], [5.106, 4.822, 0.912], [9.869, 9.516, 1.723], [8.617, 0.689, 7.579], [4.951, 7.849, 8.013], [3.212, 5.673, 8.913]], "Ta": [[0.723, 2.437, 5.702], [4.864, 1.68, 2.468]], "Y": [[1.086, 2.0, 1.759], [6.032, 2.881, 8.977], [7.286, 8.385, 5.917]]}}, "structure_relaxed_by_dft": {"cubic_cell_side_angstrom": 10.373, "positions_angstrom": {"Mg": [[9.971, 10.011, 4.909]], "N": [[0.491, 0.034, 0.791], [3.871, 5.919, 0.055], [4.297, 10.182, 3.577], [3.455, 6.974, 7.679], [4.54, 8.306, 1.553], [2.222, 2.663, 7.113], [4.67, 5.632, 2.401], [0.139, 5.902, 3.703], [6.443, 4.872, 10.224]], "O": [[5.48, 0.403, 0.916], [6.164, 6.83, 8.222], [0.274, 8.402, 2.697], [9.472, 8.136, 5.131], [7.453, 3.504, 5.562], [4.109, 1.37, 8.42], [4.893, 8.85, 9.304], [1.649, 0.051, 8.579], [1.669, 3.919, 4.884], [0.098, 8.406, 9.309], [6.807, 9.264, 2.929], [5.016, 3.167, 0.989], [8.774, 8.588, 0.869], [7.867, 0.088, 4.918], [5.295, 8.704, 6.662], [9.218, 0.112, 2.84], [10.09, 2.863, 4.101], [1.727, 5.002, 8.792], [3.662, 0.744, 5.902], [9.853, 1.013, 6.432], [8.491, 6.622, 9.384], [7.527, 4.647, 7.909], [3.108, 1.871, 2.38], [9.552, 0.617, 8.986], [3.924, 4.159, 8.583], [5.626, 5.123, 5.029], [2.172, 2.395, 9.784], [1.508, 0.555, 4.449], [7.538, 1.792, 7.94], [2.244, 6.881, 2.129], [1.037, 3.861, 2.14], [5.427, 7.569, 4.064], [5.162, 2.788, 4.001], [10.333, 6.517, 0.896], [5.094, 2.9, 6.588], [1.106, 6.724, 6.164], [3.354, 6.296, 4.892], [8.876, 5.814, 5.922], [8.122, 9.549, 7.393], [2.649, 8.74, 5.453], [3.187, 10.338, 0.172], [9.82, 3.63, 6.836], [6.935, 1.533, 2.752]], "Si": [[8.395, 4.39, 6.544], [5.854, 3.527, 5.233], [10.129, 6.68, 5.234], [3.718, 6.798, 1.501], [3.022, 10.185, 4.742], [4.738, 6.07, 4.065], [2.774, 0.913, 9.338], [9.505, 7.492, 10.255], [2.667, 7.209, 6.063], [0.659, 4.246, 3.626], [3.771, 1.954, 6.877], [7.618, 0.253, 3.349], [0.345, 10.027, 9.525], [7.129, 5.825, 9.053], [4.591, 9.533, 0.362], [5.218, 8.864, 3.047], [2.354, 3.513, 8.593], [0.645, 6.85, 2.339], [5.096, 4.825, 0.874], [9.867, 9.458, 1.72], [8.646, 0.658, 7.645], [4.944, 7.909, 7.973], [3.247, 5.722, 8.862]], "Ta": [[0.609, 2.547, 5.862], [4.912, 1.683, 2.397]], "Y": [[1.031, 1.705, 2.276], [6.071, 2.903, 8.985], [7.25, 8.554, 5.804]]}}, "run_times": ["a learned potential's quench at 7 K/ps in LAMMPS, 4 melts to a run, 4 runs (401 to 403 atoms): 3,247 to 3,753 s each on 4 vCPUs (AMD EPYC, Intel Xeon).", "a learned potential's quench of 6 small cells in LAMMPS (82 atoms): 224 s on 4 vCPUs (AMD EPYC).", "r²SCAN relaxation, 6 runs (78 to 82 atoms): 40 to 161 s each on 16 vCPUs (Intel Xeon).", "r²SCAN single point, 6 runs (78 to 82 atoms): 8 to 17 s each on 16 vCPUs (Intel Xeon).", "HSE06 single point, 6 runs (78 to 82 atoms): 21 to 38 s each on 16 vCPUs (Intel Xeon)."]}